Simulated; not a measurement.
{"series": "Clusters of 5 atoms on Mo(110), with half a layer of O in threefold hollows (2×1)", "what_changes": "the metal", "about": "These values are gathered from the members' own records, and the series may have further members that aren't given here. A pair of members is compared in the methods that have both. The methods disagree on it if two put it in opposite orders, each by more than any stated margin, and it's otherwise too close to tell if one is within that margin. Signs are counted likewise. A percentage is null where the mean size is within the margin. Agreement between methods doesn't show that they're right.", "quantities": [{"quantity": "heaped less flat, for the whole cluster (positive if flat is lower), in eV", "methods_and_checks": ["Slab DFT in our DFT code, on the lowest flat and heaped clusters that a search with learned potentials and DFT found. Each semilocal method relaxed those, and any hybrid's or VASP's values are single points. A positive binding is a gain. One that breaks or much stretches a bond of the slab counts as reacted, and is used only where no other was found, or where most clusters react. A cluster is heaped if an atom sits on top of others, or stands over 1.2 Å above one and clearly further from the slab, so an upright one counts. Any other is called flat, and can be tilted, puckered or even three-dimensional. Either may be a saddle. This method missed our own marks against measurements. In r²SCAN+rVV10, dimers' binding on metals had a median error of 47% (0.09 eV; always guessing the measured median gives 34%), too strong in 6 of 14, with the right sign in 10 of 11 changes over 0.1 eV. Lone atoms' binding, nearly all on metals, had a median error of 26% (0.53 eV; always guessing the measured median gives 15%), too strong in 21 of 26, with the right sign in 48 of 62 changes over 0.1 eV. Whether the flat cluster of six is the lower gave the observed wetting in 50 of 59 pairs, and wrongly said 'wets' in 9 and 'does not wet' in 0, while guessing that metals alone are wetted gets 50. No nitride, silica or passivated face was among these. The search can miss a form's lowest cluster, and the slab, its mesh or a sheet's cell can be too small. A search of twice the effort from another seed, on 25 random pairs whose surface mostly stays intact, ended over 0.1 eV lower for 8 of 129 structures and as much higher for 1 (by at most 1.2 eV, or 11% of that one's binding against free atoms). It found 6 forms that the first hadn't, and missed 3. With a denser mesh (and a metal one layer thicker) or a wider sheet, the binding per atom of 12 clusters of four against free atoms moved by at most 0.09 eV (2%). Heaped less flat moved by at most 0.11 eV (10% of its mean size), but for one case whose new search missed the lowest heap, by 2.0 eV."], "members": [{"member": "Ag", "note": "Its flat form's atoms differ in height by 1.1 Å, so that form isn't a level layer. Its own record lists doubts.", "r²SCAN+rVV10": -0.05, "PBEsol": -0.12}, {"member": "Bi", "note": "Its flat form's atoms differ in height by 1.1 Å, so that form isn't a level layer. Its own record lists doubts.", "r²SCAN+rVV10": 0.14, "PBEsol": 0.2}, {"member": "Cu", "note": "Its own record lists doubts.", "r²SCAN+rVV10": 0.41, "RPBE": -0.02, "PBEsol": 0.32}, {"member": "In", "note": "Its own record lists doubts.", "r²SCAN+rVV10": 0.64, "PBEsol": 0.48}, {"member": "Sn", "note": "Its own record lists doubts.", "r²SCAN+rVV10": 0.69, "RPBE": 0.4}, {"member": "Zn", "note": "Its flat form's atoms differ in height by 0.9 Å, so that form isn't a level layer. Its own record lists doubts.", "r²SCAN+rVV10": 0.25, "PBEsol": 0.3}], "agreement": {"margin": 0.05, "all methods": {"on_each_member's_sign": {"agree": 4, "disagree": 0, "too_close_to_tell": 2}, "on_each_pair's_order": {"agree": 10, "disagree": 0, "too_close_to_tell": 1}}, "PBEsol against r²SCAN+rVV10": {"on_each_member's_sign": {"agree": 4, "disagree": 0, "too_close_to_tell": 1}, "on_each_pair's_order": {"agree": 9, "disagree": 0, "too_close_to_tell": 1}, "mean_difference": -0.042, "mean_absolute_difference_as_percent_of_the_mean_size": 28.9, "mean_absolute_difference_in_changes_between_members_as_percent_of_their_mean_size": 35.2}, "RPBE against r²SCAN+rVV10": {"on_each_member's_sign": {"agree": 1, "disagree": 0, "too_close_to_tell": 1}, "on_each_pair's_order": {"agree": 1, "disagree": 0}, "mean_difference": -0.36, "mean_absolute_difference_as_percent_of_the_mean_size": 65.5, "mean_absolute_difference_in_changes_between_members_as_percent_of_their_mean_size": 50.0}}}, {"quantity": "binding per atom, against lone adatoms, in eV", "methods_and_checks": ["Slab DFT in our DFT code, on the lowest flat and heaped clusters that a search with learned potentials and DFT found. Each semilocal method relaxed those, and any hybrid's or VASP's values are single points. A positive binding is a gain. One that breaks or much stretches a bond of the slab counts as reacted, and is used only where no other was found, or where most clusters react. A cluster is heaped if an atom sits on top of others, or stands over 1.2 Å above one and clearly further from the slab, so an upright one counts. Any other is called flat, and can be tilted, puckered or even three-dimensional. Either may be a saddle. This method missed our own marks against measurements. In r²SCAN+rVV10, dimers' binding on metals had a median error of 47% (0.09 eV; always guessing the measured median gives 34%), too strong in 6 of 14, with the right sign in 10 of 11 changes over 0.1 eV. Lone atoms' binding, nearly all on metals, had a median error of 26% (0.53 eV; always guessing the measured median gives 15%), too strong in 21 of 26, with the right sign in 48 of 62 changes over 0.1 eV. Whether the flat cluster of six is the lower gave the observed wetting in 50 of 59 pairs, and wrongly said 'wets' in 9 and 'does not wet' in 0, while guessing that metals alone are wetted gets 50. No nitride, silica or passivated face was among these. The search can miss a form's lowest cluster, and the slab, its mesh or a sheet's cell can be too small. A search of twice the effort from another seed, on 25 random pairs whose surface mostly stays intact, ended over 0.1 eV lower for 8 of 129 structures and as much higher for 1 (by at most 1.2 eV, or 11% of that one's binding against free atoms). It found 6 forms that the first hadn't, and missed 3. With a denser mesh (and a metal one layer thicker) or a wider sheet, the binding per atom of 12 clusters of four against free atoms moved by at most 0.09 eV (2%). Heaped less flat moved by at most 0.11 eV (10% of its mean size), but for one case whose new search missed the lowest heap, by 2.0 eV."], "members": [{"member": "Ag", "note": "Its flat form's atoms differ in height by 1.1 Å, so that form isn't a level layer. Its own record lists doubts.", "r²SCAN+rVV10": 0.06, "RPBE": 0.1, "PBEsol": 0.05}, {"member": "Au", "note": "Its own record lists doubts.", "r²SCAN+rVV10": -0.04, "RPBE": 0.02, "PBEsol": 0.0}, {"member": "Bi", "note": "Its flat form's atoms differ in height by 1.1 Å, so that form isn't a level layer. Its own record lists doubts.", "r²SCAN+rVV10": -0.15, "RPBE": -0.11, "PBEsol": -0.16}, {"member": "Cu", "note": "Its own record lists doubts.", "r²SCAN+rVV10": 0.32, "RPBE": 0.16, "PBEsol": 0.25}, {"member": "In", "note": "Its own record lists doubts.", "r²SCAN+rVV10": 0.1, "PBEsol": 0.06}, {"member": "Sn", "note": "Its own record lists doubts.", "r²SCAN+rVV10": -0.02, "RPBE": -0.09, "PBEsol": -0.02}, {"member": "Zn", "note": "Its flat form's atoms differ in height by 0.9 Å, so that form isn't a level layer. Its own record lists doubts.", "r²SCAN+rVV10": 0.27, "RPBE": 0.15, "PBEsol": 0.21}], "agreement": {"margin": 0.04, "all methods": {"on_each_member's_sign": {"agree": 5, "disagree": 0, "too_close_to_tell": 2}, "on_each_pair's_order": {"agree": 17, "disagree": 0, "too_close_to_tell": 4}}, "PBEsol against r²SCAN+rVV10": {"on_each_member's_sign": {"agree": 5, "disagree": 0, "too_close_to_tell": 2}, "on_each_pair's_order": {"agree": 18, "disagree": 0, "too_close_to_tell": 3}, "mean_difference": -0.0214, "mean_absolute_difference_as_percent_of_the_mean_size": 24.0, "mean_absolute_difference_in_changes_between_members_as_percent_of_their_mean_size": 22.3}, "RPBE against r²SCAN+rVV10": {"on_each_member's_sign": {"agree": 4, "disagree": 0, "too_close_to_tell": 2}, "on_each_pair's_order": {"agree": 12, "disagree": 0, "too_close_to_tell": 3}, "mean_difference": -0.035, "mean_absolute_difference_as_percent_of_the_mean_size": 57.0, "mean_absolute_difference_in_changes_between_members_as_percent_of_their_mean_size": 50.3}}}, {"quantity": "energy per atom over the bulk metal, in eV", "methods_and_checks": ["Slab DFT in our DFT code, on the lowest flat and heaped clusters that a search with learned potentials and DFT found. Each semilocal method relaxed those, and any hybrid's or VASP's values are single points. A positive binding is a gain. One that breaks or much stretches a bond of the slab counts as reacted, and is used only where no other was found, or where most clusters react. A cluster is heaped if an atom sits on top of others, or stands over 1.2 Å above one and clearly further from the slab, so an upright one counts. Any other is called flat, and can be tilted, puckered or even three-dimensional. Either may be a saddle. This method missed our own marks against measurements. In r²SCAN+rVV10, dimers' binding on metals had a median error of 47% (0.09 eV; always guessing the measured median gives 34%), too strong in 6 of 14, with the right sign in 10 of 11 changes over 0.1 eV. Lone atoms' binding, nearly all on metals, had a median error of 26% (0.53 eV; always guessing the measured median gives 15%), too strong in 21 of 26, with the right sign in 48 of 62 changes over 0.1 eV. Whether the flat cluster of six is the lower gave the observed wetting in 50 of 59 pairs, and wrongly said 'wets' in 9 and 'does not wet' in 0, while guessing that metals alone are wetted gets 50. No nitride, silica or passivated face was among these. The search can miss a form's lowest cluster, and the slab, its mesh or a sheet's cell can be too small. A search of twice the effort from another seed, on 25 random pairs whose surface mostly stays intact, ended over 0.1 eV lower for 8 of 129 structures and as much higher for 1 (by at most 1.2 eV, or 11% of that one's binding against free atoms). It found 6 forms that the first hadn't, and missed 3. With a denser mesh (and a metal one layer thicker) or a wider sheet, the binding per atom of 12 clusters of four against free atoms moved by at most 0.09 eV (2%). Heaped less flat moved by at most 0.11 eV (10% of its mean size), but for one case whose new search missed the lowest heap, by 2.0 eV."], "members": [{"member": "Ag", "note": "Its flat form's atoms differ in height by 1.1 Å, so that form isn't a level layer. Its own record lists doubts.", "r²SCAN+rVV10": 0.73, "RPBE": 0.42, "PBEsol": 0.71}, {"member": "Au", "note": "Its own record lists doubts.", "r²SCAN+rVV10": 0.53, "RPBE": 0.22, "PBEsol": 0.49}, {"member": "Cu", "note": "Its own record lists doubts.", "r²SCAN+rVV10": 0.81, "RPBE": 0.73, "PBEsol": 0.81}, {"member": "Zn", "note": "Its flat form's atoms differ in height by 0.9 Å, so that form isn't a level layer. Its own record lists doubts.", "r²SCAN+rVV10": 0.33, "RPBE": 0.24, "PBEsol": 0.34}], "agreement": {"margin": 0.04, "all methods": {"on_each_member's_sign": {"agree": 4, "disagree": 0}, "on_each_pair's_order": {"agree": 5, "disagree": 0, "too_close_to_tell": 1}}, "RPBE against r²SCAN+rVV10": {"on_each_member's_sign": {"agree": 4, "disagree": 0}, "on_each_pair's_order": {"agree": 5, "disagree": 0, "too_close_to_tell": 1}, "mean_difference": -0.198, "mean_absolute_difference_as_percent_of_the_mean_size": 32.9, "mean_absolute_difference_in_changes_between_members_as_percent_of_their_mean_size": 55.5}, "PBEsol against r²SCAN+rVV10": {"on_each_member's_sign": {"agree": 4, "disagree": 0}, "on_each_pair's_order": {"agree": 6, "disagree": 0}, "mean_difference": -0.0125, "mean_absolute_difference_as_percent_of_the_mean_size": 2.9, "mean_absolute_difference_in_changes_between_members_as_percent_of_their_mean_size": 10.4}}}]}